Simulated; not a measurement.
{"reaction": "MoOCl4 + CH3OH → MoO(CH3O)Cl3 + HCl", "what": "Protolysis in the gas: the CH3O of CH3OH takes the place of Cl on Mo, and that leaves with its H.", "about": "One reaction of two uncharged molecules in the gas. The first is a precursor for atomic layer or chemical vapour deposition, a fragment of one or the product of its earlier exchanges, and the other a co-reactant, etchant, by-product or radical that it may meet. Such reactions run where doses overlap, and are only analogues of those on a surface. The reaction was listed by rule, so the same pair may react faster in another way, and its molecules may never have been made. Each is taken as a monomer, though some, such as BH3 and many of Al's, dimerise. Formulas show which atoms are joined, and no multiple bonds.", "method": {"program": "PySCF 2.15.1, in Gaussian basis sets with density fitting. Elements beyond Kr have scalar-relativistic core potentials, and lighter ones no relativity.", "search": "The learned potential OrbMol-v2 searched each molecule's shapes, conformers and spins. It sought the path from random guesses with the bonds half made, and by drawing the free molecules together, and followed each saddle down on both sides. Isomers of one complex are taken to interconvert freely.", "structures": "The lowest few forms of each molecule and the lowest path's saddles were relaxed in ωB97X-D3(BJ), in def2-TZVP with def2-SVP on C and H. So were that path's intermediates, and the reactants' complex and the deepest one where the potential binds them by over 34 kJ/mol, in one whole spin. That functional also gave the harmonic vibrations (by finite differences), the dipoles, the Mayer bond orders and the Hirshfeld charges, whose free atoms are spherical, spin-restricted Hartree–Fock ones.", "energies": "Single points on those structures in def2-TZVPD, with no counterpoise correction. ωB97M-V is the main method, and each molecule has the spin that is lowest in it. Open shells are unrestricted, and so is a singlet saddle, pair's complex or molecule with a partly filled d shell, where ωB97X-D3(BJ) finds that lower. Those states were tested for stability only in that functional, from which the others start. The d⁰ molecules of Cr, Ru and Os were tested too, unless a doubt says otherwise, but are taken as open shells only where all four functionals prefer that by 8 kJ/mol or more, since exact exchange favours it. Other singlet molecules are restricted and untested. r²SCAN has no exact exchange, and usually puts barriers too low. Spin–orbit coupling is left out, but for the levels of free O, OH and halogen atoms, which are from separate first-order PBE0 runs in our DFT code.", "CCSD(T)": "On restricted Hartree–Fock orbitals with a frozen core, in def2-TZVPP, plus MP2's change on going to def2-QZVPP. It isn't extrapolated to a complete basis. Transition metals' outer s and p shells, and the d shells of Ga to Br and In to I, are correlated in these valence bases with no counterpoise correction, which overbinds their saddles and complexes (by up to 26 kJ/mol, or 39%, in a few tests in MP2).", "thermal_terms": "Ideal gases at 1 bar, of rigid rotors with unscaled harmonic vibrations, each in one conformer. The entropy of modes under about 100 cm⁻¹ is damped by Grimme's formula. All the methods share these terms.", "rates": "Transition-state theory from the free reactants over each saddle, with Eckart's tunnelling. That is in series with their meeting, as hard spheres 5 Å across, and with the products' parting, by detailed balance with such a meeting (or for a single product, with its falling apart at kT/h). They're forward rates, in the limit of high pressure, with any complex in a steady state. An error of 10 kJ/mol changes one eightfold at 300 °C. The shared entropies' error can be tenfold too, and isn't in the spread."}, "known_errors": ["Against measurements on small molecules, ωB97M-V missed three of our five marks. Its reaction enthalpies are off by 7 kJ/mol on average (8%) in 27 cases with no transition metal, which passed, and by 20 (24%) in 14 with one, which missed. Its 16 rates of abstraction are off threefold on average, which passed. Its 12 other rates are off twentyfold, and their changes between like cases by 106%, which missed. The worst are its only two of transition metals: Ti(NMe2)4 with NH3 is ten million times too slow, for no known reason, and Fe(CO)4 with H2, which changes spin, 20,000 times too fast. Its 20 activation energies are off by 7 kJ/mol (42%), which missed. In that order CCSD(T), which lacks that Ti case, is off by 6%, 16%, elevenfold, eightfold and 21%. Four more cases have no calculated rate. Nearly all the rates are of silanes and germanes, and none is of Mo, W, Ru, Rh or Ir, nor of an exchange between centres, a silylation, an addition to an oxo or a transfer of O.", "In 47 random cases with a rate, most of them small, a separate search from other random starts gave one over ten times higher in 1 (2%), by 300,000 times, and over ten times lower in 2.", "DFT refines only the potential's lowest saddle for a stage, unless that fails. "], "molecules": {"MoOCl4": {"spin": "singlet", "reacting_bonds": ["Mo–Cl 2.27 Å, order 1.09"], "charges_e": ["Mo +0.82"], "dipole_D": 0.01, "symmetry_number": 4}, "CH3OH": {"spin": "singlet", "reacting_bonds": ["H–O 0.96 Å, order 0.98"], "dipole_D": 1.78, "symmetry_number": 1}, "MoO(CH3O)Cl3": {"spin": "singlet", "reacting_bonds": ["Mo–O 1.82 Å, order 1.12"], "charges_e": ["Mo +0.86"], "dipole_D": 3.75, "symmetry_number": 1}, "HCl": {"spin": "singlet", "reacting_bonds": ["H–Cl 1.28 Å, order 0.99"], "dipole_D": 1.26, "symmetry_number": 1}}, "reaction_enthalpy_at_298_K_kJ_mol": {"ωB97M-V": -42.2, "PW6B95-D3(BJ)": -33.6, "PBE0-D3(BJ)": -33.7, "r²SCAN-D4": -39.5, "CCSD(T)": -42.6, "range": "9.0 kJ/mol, 23% of their mean size", "signs": "agree"}, "of_which_zero_point_kJ_mol": -8.9, "reaction_entropy_at_298_K_J_mol_K": -14.1, "ωB97M-V_reaction_free_energy_at_1_bar_kJ_mol": {"100 °C": -36.6, "200 °C": -35.0, "300 °C": -33.4, "400 °C": -32.0}, "paths": [{"whole_spin": "singlet", "tries": 192, "path": "The lowest found. A lower one may exist.", "stages": [{"saddle_between": "the reactants' complex and the products' complex, by descents in DFT", "imaginary_mode_cm-1": "894i", "enthalpy_over_the_free_reactants_at_298_K_kJ_mol": {"ωB97M-V": 1.6, "PW6B95-D3(BJ)": 6.4, "PBE0-D3(BJ)": -0.3, "r²SCAN-D4": -11.0, "CCSD(T)": 1.6, "range": "17.4 kJ/mol, of values near zero", "signs": "differ"}, "of_which_zero_point_kJ_mol": -8.2, "entropy_at_298_K_J_mol_K": -161.1, "parting": ["Mo–Cl 2.77 Å, order 0.50", "H–O 1.25 Å, order 0.35"], "forming": ["Mo–O 2.00 Å, order 0.67", "H–Cl 1.51 Å, order 0.58"], "charge_on_the_first_reactants_atoms_e": -0.07, "structure_Å": "Mo 0.00 0.00 0.00; Cl 1.19 1.87 0.31; Cl 1.95 -1.18 -0.29; Cl 0.23 0.22 -2.76; Cl -1.90 1.18 -0.39; O -0.33 -0.53 1.51; C -0.74 -2.89 -0.79; H -1.04 -3.10 0.25; H -1.41 -3.41 -1.49; H 0.30 -3.22 -0.95; O -0.84 -1.49 -1.04; H -0.45 -0.97 -2.11"}], "lowest_complexes_found": [{"what": "the reactants' complex", "enthalpy_over_the_free_reactants_at_298_K_kJ_mol": {"ωB97M-V": -67.8, "PW6B95-D3(BJ)": -63.0, "PBE0-D3(BJ)": -59.8, "r²SCAN-D4": -62.7, "range": "8.0 kJ/mol, 13% of their mean size", "signs": "agree"}, "entropy_at_298_K_J_mol_K": -146.5, "parting": ["Mo–Cl 2.31 Å, order 1.03", "H–O 0.97 Å, order 0.94"], "forming": ["Mo–O 2.41 Å, order 0.25", "H–Cl 2.64 Å, order 0.00"], "charge_on_the_first_reactants_atoms_e": -0.13}]}], "rates": {"°C": [100, 200, 300, 400], "log10_rate_constant_cm3_per_molecule_and_s": {"ωB97M-V": [-14.9, -14.8, -14.6, -14.5], "PW6B95-D3(BJ)": [-15.5, -15.3, -15.0, -14.8], "PBE0-D3(BJ)": [-14.7, -14.6, -14.5, -14.3], "r²SCAN-D4": [-13.3, -13.5, -13.5, -13.5], "CCSD(T)": [-14.9, -14.8, -14.6, -14.5], "range": [2.2, 1.8, 1.5, 1.3]}, "ωB97M-V_log10_chance_per_collision": [-5.6, -5.4, -5.3, -5.2], "ωB97M-V_limited_at_300_°C_by": "a saddle", "ωB97M-V_tunnelling_factor_at_the_highest_saddle": [1.4, 1.2, 1.2, 1.1]}, "run_times": ["search over shapes, conformers and spins, with the learned potential OrbMol-v2, 4 runs (2 to 10 atoms): 10 to 47 s each on 4 vCPUs (AMD EPYC).", "ωB97X-D3(BJ) relaxations and vibrations, and single points in four functionals, in PySCF, 2 runs (6 to 10 atoms): 326 to 936 s each on 8 vCPUs (AMD EPYC, Intel Xeon).", "ωB97X-D3(BJ) relaxations and vibrations, and single points in four functionals, in PySCF, 2 runs (2 to 6 atoms): 8 to 31 s each on 4 vCPUs (AMD EPYC).", "search for a reaction's path, with the learned potential OrbMol-v2, 2 runs (12 atoms): 237 to 263 s each on 16 vCPUs (AMD EPYC, Intel Xeon).", "ωB97X-D3(BJ) saddle search and vibrations, and single points in four functionals, in PySCF (12 atoms): 1,687 s on 8 vCPUs (AMD EPYC).", "ωB97X-D3(BJ) relaxation of a complex, its vibrations, and single points in four functionals, in PySCF (12 atoms): 1,427 s on 8 vCPUs (AMD EPYC).", "CCSD(T) in a triple-zeta basis, and MP2 in that and a quadruple-zeta one, in PySCF (12 atoms): 3,606 s on 32 vCPUs (AMD EPYC).", "CCSD(T) in a triple-zeta basis, and MP2 in that and a quadruple-zeta one, in PySCF (6 atoms): 504 s on 8 vCPUs (AMD EPYC).", "CCSD(T) in a triple-zeta basis, and MP2 in that and a quadruple-zeta one, in PySCF, 2 runs (2 to 6 atoms): 4 to 21 s each on 4 vCPUs (AMD EPYC).", "CCSD(T) in a triple-zeta basis, and MP2 in that and a quadruple-zeta one, in PySCF (10 atoms): 2,167 s on 16 vCPUs (AMD EPYC)."]}